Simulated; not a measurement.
{"formula": "Y3Cu2Sn4", "space_group": "C2/m", "property": "plasma frequency and Fermi velocity", "method": {"name": "r²SCAN", "program": "The DFT code and BoltzTraP2 26.3.1", "known_error": "In our tests on 28 metals, its plasma frequencies missed the measured ones by 13% in the median and were mostly too high, most of all in the magnets Fe and FeSn, at 1.7 and 2.6 times the measured."}, "notes": ["BoltzTraP2 interpolated the bands from 757 irreducible k-points. The sums over the Fermi surface are at 300 K, without spin–orbit coupling. The plasma frequency is Drude's, unscreened. All electrons are taken to have one mean free path λ, which isn't calculated. Correlations that make electrons heavier are left out."], "values": {"plasma_frequency_eV": 3.1, "rms_fermi_velocity_1e5_m_per_s": 4.66, "resistivity_times_mean_free_path_1e-16_ohm_m2": 26.0, "lowest_plasma_frequency_eV": 2.42, "highest_plasma_frequency_eV": 3.44, "resistivity_times_mean_free_path_along_best_axis_1e-16_ohm_m2": 22.6, "resistivity_times_mean_free_path_along_worst_axis_1e-16_ohm_m2": 34.8}, "structure": {"cell": {"a": 11.398, "b": 4.497, "c": 8.646, "beta": 105.53}, "sites": [["Y", "2a", 0, 0, 0], ["Y", "4i", 0.343, 0, 0.3336], ["Cu", "4i", 0.4126, 0, 0.729], ["Sn", "4i", 0.0745, 0, 0.3908], ["Sn", "4i", 0.2887, 0, 0.9278]], "relaxed_in": "r²SCAN", "starting_structure": "a guess, made by putting other elements into a known structure and scaling its cell"}, "ground_state": {"method": "r²SCAN", "program": "dft", "energy_above_hull_meV_per_atom": 92, "magnetic_order": "none"}, "notes_on_the_results": {"notes": ["The plasma frequency is 3.44 eV along b, 3.34 along [10−1] and 2.42 at 15° from [101], with a root mean square of 3.10. On their own k-mesh, these sums have 0.40 states per eV and atom at the Fermi level.", "The resistivity times λ is 22.6 × 10⁻¹⁶ Ω m² at 6° from [10−1], 23.5 along b and 34.8 at 22° from [101], with a harmonic mean of 26.0."]}, "run_times": {"this_property": ["r²SCAN single point with band energies, 5 runs (9 atoms, 240 k-points): from 6 s (bands at 121 k-points) to 32 s (bands at 757 k-points) on 16 vCPUs, summing to 86 s.", "BoltzTraP2, band interpolation and Boltzmann transport, 3 runs (9 atoms): from 3 s (4 bands, 121 irreducible k-points) to 4 s (5 bands, 757 irreducible k-points) on 4 vCPUs (Intel Xeon), summing to 10 s.", "Together these used 24 vCPU-minutes."]}}